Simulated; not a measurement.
{"formula": "AgMgP2O7", "space_group": "C2", "property": "surface energy and band edges", "of": {"face": "(0 0 1)", "termination": "half a plane of AgMg, with O at 0.93 Å beneath it as cut"}, "method": {"name": "r²SCAN on a slab, with HSE06 for the band edges that are marked so", "program": "dft"}, "notes": ["The cut leaves half of one plane on each side, and a face that ends in a whole plane can have very different values.", "The slab is bare and stoichiometric. A learned potential (PET-OMat) chose its cut and starting positions, from which r²SCAN relaxed it, with its middle held.", "The remaining notes are on the crystal's structure and ground state.", "r²SCAN can choose the wrong magnetic order, or give one to a crystal that really has none."], "caution": "Some of these results are doubtful; see the notes after them.", "structure": {"cell": {"a": 6.718, "b": 8.455, "c": 4.556, "beta": 104.14}, "sites": [["Ag", "2a", 0, 0, 0], ["Mg", "2a", 0, 0.6193, 0], ["P", "4c", 0.2033, 0.2958, 0.4123], ["O", "2b", 0, 0.2341, 0.5], ["O", "4c", 0.1323, 0.8003, 0.2883], ["O", "4c", 0.1698, 0.4532, 0.2589], ["O", "4c", 0.2457, 0.1609, 0.2095]], "relaxed_in": "r²SCAN", "starting_structure": "a guess, made by putting other elements into another crystal's structure, and relaxing or resizing it with learned potentials", "slab": {"atoms": 132, "thickness_A": 26.5, "surface_cell": {"a": 6.72, "b": 8.46, "gamma": 90.0}}}, "values": {"surface_energy_J_per_m2": null, "ionisation_energy_eV": null, "electron_affinity_eV": null}, "ground_state": {"method": "r²SCAN", "program": "dft", "energy_above_hull_meV_per_atom": 1, "magnetic_order": "antiferromagnetic"}, "notes_on_the_results": {"notes": ["The slab, or the cell that it's set against, may not have kept the crystal's state of spins and orbitals, since the slab has under a quarter of that cell's gap. So its figures are unreliable, and none is given as a value.", "The cut breaks 10.6 Mg–O (2.00 to 2.18 Å) and 7.0 Ag–O (2.17 to 2.19 Å) bonds per nm², besides 3.5 Ag–O (2.78 Å) contacts, for the two new faces together.", "The remaining notes are on the crystal's structure and ground state.", "Without a U, the gap in r²SCAN of a compound with moments on an open d shell can be several times too narrow."], "on_the_method": {"known_error": "None applies, since it gives no value."}}, "run_times": {"this_property": ["The learned potential PET-OMat, first guess at the structure, which DFT may not use (22 atoms): 9 s on 4 vCPUs (AMD EPYC).", "The learned potential PET-OMat, screening and relaxations of candidate slabs, 5 runs: from 2.8 min (at most 96 atoms, 1 face) to 8.3 min (at most 96 atoms, 10 faces) on 16 vCPUs, summing to 24 min.", "r²SCAN single point, 17 runs (spin-polarised): from 21 s (22 atoms, 168 k-points) to 11 min (132 atoms, 45 k-points, cell with vacuum) on 16 vCPUs, summing to 47 min.", "r²SCAN relaxation in a fixed cell, 4 runs (spin-polarised, cell with vacuum): from 1.8 min (66 atoms, 10 k-points, 6 steps) to 19 min (132 atoms, 12 k-points, 12 steps) on 16 vCPUs, summing to 33 min.", "r²SCAN single point with band energies, 3 runs (spin-polarised): from 14 s (22 atoms, 108 k-points, bands at 1 k-point) to 7.8 min (132 atoms, 20 k-points, bands at 16 k-points, cell with vacuum) on 16 vCPUs (AMD EPYC), summing to 14 min.", "r²SCAN single point with band energies (22 atoms, 30 k-points, bands at 1 k-point, spin-polarised): 20 s on 4 vCPUs (Intel Xeon).", "HSE06 single point with band energies (22 atoms, 30 k-points, bands at 5 k-points, spin-polarised): 92 s on 16 vCPUs (Intel Xeon).", "HSE06 single point, 2 runs (6 k-points, spin-polarised, cell with vacuum): 5.4 min (66 atoms) and 7.2 min (88 atoms) on 16 vCPUs (AMD EPYC).", "Together these used 36 vCPU-hours.", "These runs were for 4 cuts of its faces together."]}}